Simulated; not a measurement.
{"title": "Electromigration barriers: the Rh vacancy in RhSi", "crystal": {"formula": "RhSi", "structure": "MnP type", "space group": "Pnma (62)", "r²SCAN conventional cell's edges in Å, and its angles": [5.544, 3.09, 6.379, 90.0, 90.0, 90.0]}, "method": "Plane-wave PAW DFT in our DFT code, in a periodic cell of 96 sites, at the perfect crystal's lattice at 0 K, with no spin–orbit coupling or zero-point energy. The learned potential PET-MAD proposed the starting structures, and gives none of the values. Structures and vibrations are r²SCAN's, without spin, with 0.25 eV of Gaussian smearing and k-points about 0.22 Å⁻¹ apart. Energies are single points on an interpolated mesh that is three times as fine, extrapolated from 0.15 eV of smearing to none, each with a search for lower electronic and magnetic states at 0.34 Å⁻¹. PBEsol and RPBE take those structures, scaled to their own volumes of the crystal. The smooth cutoff's middle is 450 eV in r²SCAN and 360 eV in the others. Each energy is corrected to zero pressure, by r²SCAN's stress and bulk modulus.", "lab_check": "This method missed its lab check. The main method differed from the measured values of 12 energies of vacancies' formation and migration by 12% on average; 5 elements' activation energies of self-diffusion by 3% on average; 5 elements' diffusion coefficients at high temperatures by a factor of 6.9 on average (all too low); 7 tracers' activation energies in compounds by 27% on average (5 too high); and 4 tracers' diffusion coefficients in compounds by a factor of 110 on average (all too low). Those are in Al, Co, Cu, Mo, MoSi2, Ni2Si, Ni3Al, NiAl, TiAl and W, and we found no firm value for Ru, Rh or Ir. Only the compounds' tracers were outside our limits. Compounds were taken as exactly stoichiometric, though a slight excess of one element can move their energies by more than these misses.", "our_tests": "In r²SCAN, in five or six crystals of high symmetry, cells of over twice the size moved 24 single defects' formation energies by 2% on average (0.13 eV at most), and 10 vacancies' barriers by 2% (0.08 eV). One of those cells' 9 searches for an interstitial missed its lowest form, by 0.2 eV. Denser k-points moved such energies by under 1% on average, and prefactors by up to threefold. A second search, on another potential, repeated 20 of 20 defects' barriers, and VASP's single points differed on 13 by under 1% on average (0.04 eV at most). A search can still miss a lower form or route. ", "about": "As this defect travels it carries 1 Rh atom the other way. A migration barrier is the highest saddle of the lowest route found on which the defect advances without end, over the lowest form that has the same atoms, which needn't lie on that route. How much it carries depends on its number too, so the activation energy adds its formation energy, with atoms taken from or given to the bulk. That is an effective energy at 300 °C, with the chemical potentials that the bulk's single defects set at the exact composition. Rates are from classical harmonic transition-state theory, with the forms in equilibrium with each other, and are poor for barriers under about 0.15 eV. All methods use r²SCAN's vibrations of all the free atoms, in which any mode under 1.0 THz counts as that, but for a saddle's unstable one. Diffusion is that of a walk on the listed hops. A hop with no prefactor of its own takes that of r²SCAN's limiting one, and a form with no vibrations of its own takes the entropy of r²SCAN's lowest. The walk's count of parallel paths can be threefold off. The temperatures stand for a working chip, an accelerated test and the hottest step in making its wiring, at zero pressure. The current's force isn't calculated here. Lengths are in Å, volumes in Å³, charges in e and moments in μB. Bader charges are rough, and are left out where the program found their basins unstable.", "search": {"about": "The potential tried hops of near atoms of either element into an empty site, and of two in a chain where one alone fell back. The defect had to stay within about 5 Å across, with at most three further misplaced atoms or empty sites. It sought no saddle over 7 eV. r²SCAN screened the likely hops by single points, and refined the lowest routes by climbing-image elastic bands.", "on the potential": {"forms": 105, "elastic bands": 549}, "in r²SCAN": {"single points": 23, "relaxations": 1, "elastic bands": 3}}, "effective formation energy of its lowest form, eV": {"r²SCAN": 2.16, "PBEsol": 2.22, "RPBE": 1.96, "spread": "0.26 eV, or 12% of their mean size"}, "supercell": [[0.0, -9.2694, 6.3786], [0.0, 9.2694, 6.3786], [-11.0889, 0.0, -6.3786]], "perfect crystal, in r²SCAN": {"Si": {"mean Bader charge": 0.81, "mean Bader volume": 10.78}, "Rh": {"mean Bader charge": -0.81, "mean Bader volume": 16.6}}, "forms, with energies over each method's lowest": [{"form": 1, "energy, eV": {"r²SCAN": 0.0, "PBEsol": 0.0, "RPBE": 0.0}, "in r²SCAN": {"parts": [{"part": "Rh vacancy", "neighbours": {"Si": "2 at 2.32, 1 at 2.35, 2 at 2.43, 1 at 2.49", "Rh": "1 at 2.78, 1 at 2.79, 2 at 2.96"}, "neighbours in the perfect cell": {"Si": "3 at 2.41, 1 at 2.47, 2 at 2.51", "Rh": "2 at 2.84, 2 at 3.01"}, "neighbours' mean Bader charges": {"Si": 0.74, "Rh": -0.88}}], "structure": {"elements, in order": "Si48Rh47", "positions": [[-1.7591, -2.3171, 6.0107], [-3.775, -0.835, 0.4257], [-4.4766, -2.3175, 3.509], [-1.0831, -0.798, 2.7761], [-1.7288, 6.9522, 6.0136], [-3.7978, -0.7858, 6.741], [-4.5271, 6.9522, 3.5708], [-1.0206, -0.7754, 9.2143], [-1.7474, 0.7604, 6.0139], [-3.7929, 2.3315, 0.3615], [-4.5217, 0.7545, 3.5489], [-1.0162, 2.3195, 2.8226], [-1.7546, 0.7774, -0.3555], [-3.7933, 2.3033, 6.74], [-4.5207, -8.492, 3.5617], [-1.0163, 2.3152, 9.201], [-1.7547, 3.8575, 6.0229], [-3.7976, -3.8488, 6.7409], [-4.5205, 3.8574, 3.5615], [-1.0202, -3.8594, 9.2141], [-1.747, -5.3951, 6.014], [-3.7747, 5.4703, 6.8042], [-4.5215, -5.3891, 3.5492], [-1.0836, -3.8373, 2.776], [-7.2957, 3.8623, -0.3649], [-9.3386, -3.8577, 0.3575], [-10.0668, 3.8557, -2.8245], [-6.5547, -3.8557, 2.8258], [-7.2994, -2.3175, 6.0209], [-9.3386, -0.7766, 0.3572], [-10.065, -2.3171, 3.5553], [-6.5548, -0.7788, 2.8258], [-7.292, 0.7694, -0.364], [-9.3374, -6.9487, 0.3641], [-10.0857, 0.7534, -2.8369], [-6.5625, -6.949, 2.8263], [-7.2956, 0.7722, 6.0137], [-9.3373, 2.3138, 0.3638], [-10.0669, 0.7786, 3.5542], [-6.5626, 2.3142, 2.8262], [-7.2918, -5.4039, -0.364], [-9.3306, 5.403, 0.3636], [-10.0857, 3.8814, 3.5414], [-6.5625, 5.4063, 2.8374], [-7.294, -2.3171, -0.3678], [-9.3306, -0.7686, 6.7426], [-10.0954, -2.3176, -2.8416], [-6.5626, 8.4978, 2.8373], [-2.7931, -0.7904, 4.4357], [-5.4684, -2.317, 1.2785], [-0.0221, -0.7796, 5.085], [-2.7615, -2.3171, 8.2864], [-2.7774, 8.4997, 4.5058], [-5.5352, -2.3175, 7.6797], [-0.0036, -0.7668, 11.4679], [-2.7627, 0.7979, 1.8906], [-2.7832, 2.3076, 4.4832], [-5.5281, 0.769, 1.2999], [-0.012, 2.2993, 5.084], [-2.7615, 0.7527, 8.2753], [-2.7828, -6.942, 4.4834], [-5.5353, 0.767, 7.6771], [-0.0115, -6.9342, 5.0839], [-2.7611, 3.8827, 1.8969], [-2.7771, 5.4052, 4.5059], [-5.5349, 3.8676, 1.2988], [-0.0037, 5.4011, 5.0887], [-2.7625, 3.8369, 8.2693], [-2.7931, -3.8441, 4.4363], [-5.5282, -5.4035, 1.3002], [-0.0218, -3.8553, 5.0853], [-8.3033, -5.3993, 1.8945], [-8.3235, -3.862, 4.4777], [-11.0768, -5.4008, 1.2947], [-5.555, -3.8459, 5.0889], [-8.2894, -2.317, 1.899], [-8.3233, -0.7731, 4.478], [-11.0774, -2.3173, 1.2942], [-5.5547, -0.7891, 5.0887], [-8.3077, -8.4953, 1.8976], [-8.3291, 2.3107, -1.8985], [-11.081, 0.7674, -5.0935], [-5.5543, 2.3298, -1.2884], [-8.3035, 0.7646, 1.8949], [-8.3289, 2.324, 4.4804], [-11.0771, 0.7655, 1.2947], [-5.5543, 2.305, 5.0901], [-8.3075, 3.8605, 1.8977], [-8.3339, -3.8587, -1.9015], [-11.0808, 3.8669, 1.2847], [-5.5481, 5.4006, 5.104], [-8.3149, 6.9518, 1.8997], [-8.3343, -0.7759, -1.9017], [-11.1271, 6.9517, 1.2854], [-5.5485, -0.7659, -1.2749]]}}}], "hops, with energies likewise": [{"hop": 1, "from form": 1, "to form": 1, "moves": ["Rh goes 2.73 Å, from Rh's site to Rh's site"], "saddle, eV": {"r²SCAN": 2.66, "PBEsol": 2.67, "RPBE": 2.38}, "r²SCAN Vineyard prefactor from form 1, THz": 49.0}, {"hop": 2, "from form": 1, "to form": 1, "moves": ["Rh goes 3.14 Å along about ⟨010⟩, from Rh's site to Rh's site"], "saddle, eV": {"r²SCAN": 2.82, "PBEsol": 2.81, "RPBE": 2.52}, "r²SCAN Vineyard prefactor from form 1, THz": 71.0}, {"hop": 3, "from form": 1, "to form": 1, "moves": ["Rh goes 2.91 Å along about ⟨011⟩, from Rh's site to Rh's site"], "saddle, eV": {"r²SCAN": 3.38, "PBEsol": 3.31, "RPBE": 3.04}, "r²SCAN Vineyard prefactor from form 1, THz": 200.0}], "directions": {"along a": {"the hops in one period of r²SCAN's route, each in some orientation and sense": [1, 1], "limiting hop": {"r²SCAN": 1, "PBEsol": 1, "RPBE": 1}, "migration barrier, eV": {"r²SCAN": 2.66, "PBEsol": 2.67, "RPBE": 2.38, "spread": "0.29 eV, or 11% of their mean size"}, "activation energy, with its formation, eV": {"r²SCAN": 4.82, "PBEsol": 4.89, "RPBE": 4.34, "spread": "0.55 eV, or 12% of their mean size"}, "r²SCAN migration volume": 3.8, "rates": {"r²SCAN unstable mode, i THz": 3.2, "r²SCAN Vineyard prefactor from form 1, in the fixed cell, THz": 49.0, "prefactor with thermal expansion, as used, THz": 240.0, "log10 of the passages over one such saddle each way, per second, over the number of defects in the lowest form": {"100 °C": {"r²SCAN": -21.5, "PBEsol": -21.6, "RPBE": -17.8, "spread": 3.8}, "300 °C": {"r²SCAN": -9.0, "PBEsol": -9.1, "RPBE": -6.5, "spread": 2.6}, "400 °C": {"r²SCAN": -5.5, "PBEsol": -5.6, "RPBE": -3.4, "spread": 2.2}}}, "log10 of the defect's own diffusion coefficient at 300 °C, in cm²/s": {"r²SCAN": -24.1, "PBEsol": -24.2, "RPBE": -21.7}, "limiting saddle, in r²SCAN": {"moving atoms": [{"element": "Rh", "off the straight line": 0.16, "neighbours": {"Si": "2 at 2.27, 1 at 2.31"}, "Bader charge": -0.96, "Bader volume": 20.4}], "structure": {"elements, in order": "Si48Rh47", "positions": [[-1.7774, -2.3174, 5.9755], [-3.7768, -0.6296, 0.2733], [-4.5589, -2.3173, 4.0232], [-1.0626, -0.7894, 2.7724], [-1.8679, 6.9521, 6.1328], [-3.7956, -0.7633, 6.7505], [-4.5377, 6.952, 3.552], [-1.0031, -0.788, 9.2101], [-1.7366, 0.7729, 6.0098], [-3.7929, 2.3322, 0.3531], [-4.5297, 0.8137, 3.542], [-1.0051, 2.3201, 2.8154], [-1.7293, 0.7787, -0.3759], [-3.7929, 2.3027, 6.7317], [-4.5106, -8.4972, 3.5301], [-1.0051, 2.3147, 9.1939], [-1.7295, 3.8562, 6.0028], [-3.7957, -3.8713, 6.7504], [-4.5106, 3.8625, 3.5301], [-1.0031, -3.8467, 9.2102], [-1.7366, -5.4075, 6.0098], [-3.7772, 5.265, 6.6522], [-4.5298, -5.4484, 3.5419], [-1.0627, -3.8452, 2.7724], [-7.3355, 3.8117, -0.3548], [-9.3435, -3.8337, 0.3497], [-10.057, 3.8668, -2.8145], [-6.4761, -3.7183, 2.7815], [-7.2755, -2.3174, 5.9843], [-9.3435, -0.8011, 0.3498], [-10.0562, -2.3174, 3.5594], [-6.476, -0.9168, 2.7814], [-7.302, 0.7307, -0.3449], [-9.3389, -6.9191, 0.3781], [-10.0857, 0.7469, -2.8392], [-6.5819, -6.9423, 2.8212], [-7.3355, 0.8229, 6.0237], [-9.3389, 2.2844, 0.3781], [-10.057, 0.768, 3.5641], [-6.5817, 2.3074, 2.8211], [-7.302, -5.3655, -0.3449], [-9.3234, 5.4126, 0.3417], [-10.0857, 3.8878, 3.5393], [-6.5785, 5.4105, 2.8065], [-7.2718, -2.3174, -0.3469], [-9.3233, -0.7779, 6.7202], [-10.0885, -2.3173, -2.8687], [-6.5785, 8.4937, 2.8066], [-2.7971, -0.7182, 4.4353], [-4.1091, -2.3168, 1.7614], [-0.0261, -0.7908, 5.0727], [-2.7687, -2.3174, 8.2612], [-2.7847, 8.5001, 4.4575], [-5.5259, -2.3172, 7.6462], [-0.0114, -0.7769, 11.4645], [-2.7507, 0.812, 1.902], [-2.7741, 2.3263, 4.4727], [-5.5278, 0.7298, 1.3239], [-0.0052, 2.297, 5.0836], [-2.7503, 0.7592, 8.2583], [-2.7741, -6.9608, 4.4726], [-5.5387, 0.7926, 7.6924], [-0.0052, -6.9317, 5.0836], [-2.7503, 3.8756, 1.8798], [-2.7849, 5.4041, 4.4577], [-5.5387, 3.8421, 1.3138], [-0.0114, 5.4116, 5.086], [-2.7508, 3.823, 8.2806], [-2.7972, -3.9165, 4.4352], [-5.5279, -5.365, 1.3237], [-0.0261, -3.844, 5.0726], [-8.2909, -5.3519, 1.8941], [-8.3098, -3.8773, 4.4724], [-11.07, -5.387, 1.2931], [-5.5654, -4.0424, 5.1531], [-8.2575, -2.3175, 1.9139], [-8.3097, -0.7575, 4.4723], [-11.0854, -2.3174, 1.2765], [-5.5653, -0.5923, 5.1532], [-8.3168, -8.4911, 1.8864], [-8.3337, 2.275, -1.9042], [-11.0761, 0.7651, -5.1005], [-5.5634, 2.2563, -1.2844], [-8.2908, 0.7171, 1.8941], [-8.3337, 2.3596, 4.4743], [-11.07, 0.7523, 1.2931], [-5.5633, 2.3783, 5.0941], [-8.3168, 3.8564, 1.8864], [-8.3393, -3.8438, -1.9167], [-11.0762, 3.8698, 1.2781], [-5.5747, 5.3927, 5.0966], [-8.2932, 6.9521, 1.8838], [-8.3392, -0.791, -1.9167], [-11.1089, 6.9522, 1.2768], [-5.5746, -0.758, -1.282]]}}}, "along b": {"the hops in one period of r²SCAN's route, each in some orientation and sense": [2], "limiting hop": {"r²SCAN": 2, "PBEsol": 2, "RPBE": 2}, "migration barrier, eV": {"r²SCAN": 2.82, "PBEsol": 2.81, "RPBE": 2.52, "spread": "0.30 eV, or 11% of their mean size"}, "activation energy, with its formation, eV": {"r²SCAN": 4.98, "PBEsol": 5.03, "RPBE": 4.48, "spread": "0.55 eV, or 11% of their mean size"}, "r²SCAN migration volume": 5.6, "rates": {"r²SCAN unstable mode, i THz": 2.3, "r²SCAN Vineyard prefactor from form 1, in the fixed cell, THz": 71.0, "prefactor with thermal expansion, as used, THz": 770.0, "log10 of the passages over one such saddle each way, per second, over the number of defects in the lowest form": {"100 °C": {"r²SCAN": -23.2, "PBEsol": -23.0, "RPBE": -19.2, "spread": 4.0}, "300 °C": {"r²SCAN": -9.9, "PBEsol": -9.8, "RPBE": -7.3, "spread": 2.6}, "400 °C": {"r²SCAN": -6.2, "PBEsol": -6.1, "RPBE": -4.0, "spread": 2.2}}}, "log10 of the defect's own diffusion coefficient at 300 °C, in cm²/s": {"r²SCAN": -25.0, "PBEsol": -24.8, "RPBE": -22.3}, "limiting saddle, in r²SCAN": {"moving atoms": [{"element": "Rh", "off the straight line": 0.15, "neighbours": {"Si": "1 at 2.18, 1 at 2.29, 2 at 2.58", "Rh": "1 at 2.70"}, "Bader charge": -0.82, "Bader volume": 18.6}], "structure": {"elements, in order": "Si48Rh47", "positions": [[-1.7361, -2.3468, 6.0712], [-3.9421, -0.7723, 0.0067], [-4.3744, -2.2318, 3.4647], [-0.887, -0.7725, 2.9989], [-1.7322, 7.0164, 5.9759], [-3.8013, -0.7725, 6.8003], [-4.5618, 6.9098, 3.5217], [-0.9907, -0.7724, 9.1712], [-1.7361, 0.8019, 6.0713], [-3.8078, 2.3299, 0.4115], [-4.3744, 0.687, 3.4647], [-1.0689, 2.3268, 2.8141], [-1.7321, 0.7081, -0.4029], [-3.8038, 2.3038, 6.7477], [-4.5619, -8.4548, 3.5218], [-1.0179, 2.3142, 9.2287], [-1.7526, 3.8648, 6.051], [-3.8038, -3.8486, 6.7477], [-4.5197, 3.8161, 3.5592], [-1.0179, -3.859, 9.2287], [-1.7527, -5.4096, 6.051], [-3.8078, 5.3948, 6.7901], [-4.5198, -5.3609, 3.5593], [-1.0688, -3.8717, 2.8142], [-7.2872, 3.8934, -0.3713], [-9.323, -3.8751, 0.3663], [-10.075, 3.863, -2.823], [-6.5388, -3.8288, 2.8158], [-7.3082, -2.3087, 6.0071], [-9.2916, -0.7724, 0.3792], [-10.0559, -2.3224, 3.5539], [-6.5441, -0.7724, 2.8241], [-7.3068, 0.7915, -0.3821], [-9.3554, -6.9502, 0.3745], [-10.0682, 0.8027, -2.7836], [-6.5691, -6.9318, 2.8129], [-7.3082, 0.7638, 6.0072], [-9.323, 2.3302, 0.3662], [-10.0559, 0.7775, 3.554], [-6.5389, 2.284, 2.8158], [-7.2873, -5.4383, -0.3712], [-9.3554, 5.4053, 0.3745], [-10.075, 3.8615, 3.5556], [-6.5692, 5.3869, 2.8129], [-7.3068, -2.3365, -0.382], [-9.3377, -0.7725, 6.7532], [-10.0682, -2.3477, -2.7836], [-6.6086, 8.497, 2.7564], [-2.7449, -0.7724, 4.6228], [-5.4302, -2.2839, 1.2415], [0.02, -0.7725, 5.1579], [-2.7619, -2.3427, 8.3048], [-2.8073, 8.4968, 4.3701], [-5.5544, -2.3295, 7.6457], [0.0055, -0.7725, 11.4778], [-2.91, -0.7723, 1.923], [-2.7832, 2.301, 4.4746], [-5.4303, 0.7391, 1.2414], [-0.0129, 2.3411, 5.1118], [-2.7619, 0.7979, 8.3048], [-2.7826, -6.9541, 4.5582], [-5.5544, 0.7846, 7.6457], [-0.0137, -6.9523, 5.1056], [-2.7657, 3.8994, 1.9286], [-2.7826, 5.4092, 4.5582], [-5.5332, 3.8369, 1.289], [-0.0137, 5.4074, 5.1056], [-2.7657, 3.8251, 8.3072], [-2.7832, -3.8458, 4.4746], [-5.5332, -5.3817, 1.289], [-0.0129, -3.886, 5.1119], [-8.3057, -5.4052, 1.8942], [-8.3233, -3.8452, 4.4718], [-11.0864, -5.4263, 1.3066], [-5.545, -3.7946, 5.0626], [-8.2607, -2.3207, 1.8989], [-8.3203, -0.7725, 4.4704], [-11.0493, -2.3385, 1.309], [-5.5382, -0.7723, 5.0681], [-8.3516, -8.4847, 1.8981], [-8.3281, 2.3483, -1.9027], [-11.1996, 0.7356, -5.0572], [-5.5539, 2.362, -1.306], [-8.2607, 0.7758, 1.8989], [-8.3233, 2.3003, 4.4718], [-11.0493, 0.7936, 1.309], [-5.545, 2.2498, 5.0626], [-8.3056, 3.8602, 1.8942], [-8.3281, -3.8932, -1.9027], [-11.0864, 3.8814, 1.3066], [-5.554, 5.3624, 5.0726], [-8.3516, 6.9397, 1.8982], [-8.3549, -0.7725, -1.9145], [-11.1995, 6.9889, 1.3214], [-5.6511, -0.7726, -1.4118]]}}}, "along c": {"the hops in one period of r²SCAN's route, each in some orientation and sense": [3, 1, 3, 1], "limiting hop": {"r²SCAN": 3, "PBEsol": 3, "RPBE": 3}, "migration barrier, eV": {"r²SCAN": 3.38, "PBEsol": 3.31, "RPBE": 3.04, "spread": "0.34 eV, or 10% of their mean size"}, "activation energy, with its formation, eV": {"r²SCAN": 5.54, "PBEsol": 5.53, "RPBE": 5.0, "spread": "0.54 eV, or 10% of their mean size"}, "r²SCAN migration volume": 4.5, "rates": {"r²SCAN unstable mode, i THz": 3.5, "r²SCAN Vineyard prefactor from form 1, in the fixed cell, THz": 200.0, "prefactor with thermal expansion, as used, THz": 1400.0, "log10 of the passages over one such saddle each way, per second, over the number of defects in the lowest form": {"100 °C": {"r²SCAN": -30.5, "PBEsol": -29.5, "RPBE": -25.9, "spread": 4.6}, "300 °C": {"r²SCAN": -14.6, "PBEsol": -13.9, "RPBE": -11.6, "spread": 3.0}, "400 °C": {"r²SCAN": -10.2, "PBEsol": -9.6, "RPBE": -7.6, "spread": 2.6}}}, "log10 of the defect's own diffusion coefficient at 300 °C, in cm²/s": {"r²SCAN": -29.6, "PBEsol": -28.9, "RPBE": -26.6}, "limiting saddle, in r²SCAN": {"moving atoms": [{"element": "Rh", "off the straight line": 0.47, "neighbours": {"Si": "1 at 2.20, 1 at 2.32, 1 at 2.42, 1 at 2.69", "Rh": "1 at 2.66"}, "Bader charge": -0.78, "Bader volume": 18.9}], "structure": {"elements, in order": "Si48Rh47", "positions": [[-1.8555, -2.2305, 5.8369], [-3.7553, -0.8117, 0.4696], [-4.619, -2.3243, 3.6603], [-0.7193, -0.5431, 2.6192], [-1.6973, 6.9504, 5.9815], [-3.798, -0.7525, 6.7163], [-4.5333, 6.9595, 3.5506], [-1.0436, -0.7762, 9.1943], [-1.8009, 0.6602, 5.9665], [-3.8242, 2.3102, 0.3845], [-4.4254, 0.6988, 3.6086], [-1.018, 2.3737, 2.8612], [-1.7392, 0.7847, -0.3506], [-3.7939, 2.2849, 6.7296], [-4.5378, -8.503, 3.5592], [-1.0357, 2.3032, 9.1936], [-1.7675, 3.8638, 6.0327], [-3.8183, -3.8791, 6.7553], [-4.5375, 3.8449, 3.5738], [-1.0421, -3.8275, 9.2051], [-1.7224, -5.4564, 6.0789], [-3.7873, 5.4372, 6.8027], [-4.5649, -5.4407, 3.5468], [-1.1593, -3.8692, 2.7982], [-7.3178, 3.8548, -0.3463], [-9.351, -3.8235, 0.3414], [-10.0594, 3.8735, -2.8187], [-6.5733, -3.8443, 2.8399], [-7.3268, -2.3133, 6.0181], [-9.3732, -0.7786, 0.3294], [-10.0865, -2.3048, 3.5426], [-6.5644, -0.7618, 2.8606], [-7.2951, 0.7505, -0.358], [-9.2875, -6.8633, 0.3196], [-10.0007, 0.8308, -2.801], [-6.5694, -6.9374, 2.8246], [-7.3194, 0.7887, 6.0168], [-9.3553, 2.3036, 0.3694], [-10.0751, 0.7847, 3.5357], [-6.5452, 2.278, 2.8339], [-7.2703, -5.3889, -0.3792], [-9.3422, 5.3913, 0.3682], [-10.088, 3.8887, 3.5184], [-6.5603, 5.4003, 2.8229], [-7.2832, -2.3126, -0.3548], [-9.3455, -0.7433, 6.7643], [-10.0687, -2.3773, -2.858], [-6.5711, 8.5078, 2.8213], [-2.3896, -1.8295, 3.2361], [-5.4603, -2.3122, 1.3006], [-0.0681, -0.8163, 4.9855], [-2.7942, -2.3264, 8.2483], [-2.7804, 8.5093, 4.5335], [-5.5535, -2.3141, 7.6769], [-0.0203, -0.7408, 11.482], [-2.7206, 0.843, 1.9368], [-2.7877, 2.3265, 4.502], [-5.5194, 0.7358, 1.3089], [-0.0234, 2.3063, 5.0784], [-2.774, 0.7596, 8.3068], [-2.8032, -6.9765, 4.5177], [-5.5429, 0.7922, 7.6802], [-0.008, -6.9031, 5.0461], [-2.7607, 3.8613, 1.9266], [-2.7872, 5.4282, 4.5189], [-5.5426, 3.8337, 1.3082], [-0.0137, 5.4005, 5.0738], [-2.7779, 3.7907, 8.2807], [-2.8363, -4.1098, 4.5234], [-5.5294, -5.3711, 1.303], [-0.0381, -3.8787, 5.0652], [-8.2977, -5.3503, 1.8927], [-8.3419, -3.8558, 4.4838], [-11.0654, -5.3467, 1.3022], [-5.5898, -3.9008, 5.1239], [-8.3033, -2.301, 1.898], [-8.358, -0.7623, 4.4761], [-11.1152, -2.2973, 1.2412], [-5.5762, -0.7306, 5.1377], [-8.2991, -8.4374, 1.8922], [-8.3245, 2.321, -1.8911], [-11.0229, 1.0007, -5.1802], [-5.5736, 2.2957, -1.276], [-8.3134, 0.7488, 1.8902], [-8.3237, 2.3338, 4.4646], [-11.0982, 0.7563, 1.2548], [-5.5535, 2.2855, 5.0955], [-8.3111, 3.8395, 1.8972], [-8.3255, -3.8541, -1.9096], [-11.0961, 3.8532, 1.2775], [-5.5457, 5.4106, 5.0983], [-8.3204, 6.9525, 1.8901], [-8.3329, -0.7925, -1.9117], [-11.1077, 6.8835, 1.2774], [-5.5403, -0.777, -1.2682]]}}}}, "for reference, copper's vacancy, calculated alike": {"migration barrier, eV": {"r²SCAN": 0.81, "PBEsol": 0.82, "RPBE": 0.69}, "activation energy, with its formation, eV": {"r²SCAN": 1.96, "PBEsol": 2.07, "RPBE": 1.68}}, "doubts": ["Some of these results are doubtful; see the notes after them."], "notes_on_the_results": {"doubts": ["The potential's search left paths untried or unsettled that might be lower."]}, "run_times": ["r²SCAN relaxation of the crystal, and its stresses in each functional, in our DFT code (8 atoms): 112 s on 16 vCPUs (AMD EPYC).", "r²SCAN relaxation in our DFT code (96 atoms): 14 s on 16 vCPUs (AMD EPYC).", "r²SCAN single point, with a search for lower electronic states, in our DFT code (96 atoms): 958 s on 16 vCPUs (AMD EPYC).", "PBEsol single point, with a search for lower electronic states, in our DFT code, 5 runs (95 to 96 atoms): 12 to 23 s each on one H200.", "RPBE single point, with a search for lower electronic states, in our DFT code, 5 runs (95 to 96 atoms): 14 to 23 s each on one H200.", "r²SCAN vibrations in our DFT code, 6 runs (95 to 96 atoms): 21 to 846 s each on one H200.", "search for forms and paths on a learned potential (95 atoms): 7,499 s on 16 vCPUs (AMD EPYC).", "r²SCAN single points on proposed structures in our DFT code, 4 runs (95 atoms): 196 to 273 s each on 16 vCPUs (AMD EPYC).", "r²SCAN relaxation in our DFT code (95 atoms): 10 s on one H200.", "r²SCAN climbing-image elastic band in our DFT code, 3 runs (95 atoms): 28 to 37 s each on one H200.", "r²SCAN single point, with a search for lower electronic states, in our DFT code, 4 runs (95 atoms): 29 to 55 s each on one H200."]}